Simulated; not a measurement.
{"formula": "VAtO5", "space_group": "Cc", "property": "effective masses", "method": {"name": "r²SCAN+rVV10 without spin–orbit coupling or phonons, as the bare bands' conductivity masses, averaged over each edge's carriers at 300 K", "program": "The DFT code and BoltzTraP2 26.3.1"}, "notes": ["A carrier's mass is the harmonic mean over directions.", "The distance to the next band is the least at one k-point, among the states within 0.1 eV of the edge.", "Spin–orbit coupling on its heavy atoms can change the masses markedly.", "Values are capped at 50 mₑ. A heavier mass is only rough, and the interpolation's noise can make it far too light.", "Coordinates of k are in the reciprocal axes of the conventional cell.", "The remaining notes are on the crystal's structure and ground state.", "Nearly all the compounds of At from which the hull is built are copies of like elements' compounds, so a missing competing phase is likelier than usual.", "Spin–orbit coupling, left out unless a result names it, is strong in At. In our r²SCAN tests it raised four astatides' formation energies by 0.2 eV per At atom, lowered KAtF₄'s by as much, and narrowed the astatides' gaps by up to 0.9 eV.", "The gap in r²SCAN+rVV10 is typically 20 to 30% too narrow, by our tests."], "caution": "Some of these results are doubtful; see the notes after them.", "values": {"electron_mass_mₑ": 0.77, "electron_masses_by_direction_mₑ": {"along c": 0.35, "along b": 0.95, "normal to the bc plane": "over 50"}, "electron_density_of_states_mass_mₑ": 2.9, "effective_density_of_conduction_states_at_300_K_per_cm3": 1.3e+20, "conduction_bottom_at": "zone-boundary point k = (0.5, 0.5, 0)", "distance_to_the_next_conduction_band_eV": 1.17, "hole_mass_mₑ": 3.0, "hole_masses_by_direction_mₑ": {"at 10° from a": 1.7, "at 10° from the normal to the ab plane": 3.6, "along b": 7.4}, "hole_density_of_states_mass_mₑ": 8.3, "effective_density_of_valence_states_at_300_K_per_cm3": 6e+20, "valence_top_at": "zone-boundary point k = (0.5, 0.5, 0)", "distance_to_the_next_valence_band_eV": 0.01}, "structure": {"cell": {"a": 9.29, "b": 6.198, "c": 7.09, "beta": 112.91}, "sites": [["V", "4a", 0, -0.0012, 0], ["At", "4a", 0.0149, 0.5416, 0.2617], ["O", "4a", 0.0462, 0.2941, 0.4779], ["O", "4a", 0.0405, 0.0705, 0.7701], ["O", "4a", 0.0334, 0.2959, 0.0626], ["O", "4a", 0.3138, 0.5084, 0.402], ["O", "4a", 0.2972, 0.0376, 0.1519]], "relaxed_in": "r²SCAN+rVV10", "starting_structure": "a guess, made by putting other elements into another crystal's structure, with its cell estimated from like compounds, by learned potentials and a fit to DFT's volumes"}, "ground_state": {"method": "r²SCAN+rVV10", "program": "dft", "energy_above_hull_meV_per_atom": 39, "magnetic_order": "none"}, "notes_on_the_results": {"notes": ["Electrons, whose edge lies at the zone-boundary point k = (0.5, 0.5, 0): 0.35 mₑ along c, 0.95 along b and 1700 normal to the bc plane, with a harmonic mean of 0.77. Their density-of-states mass, with all bands and valleys, is 2.95 mₑ. At the edge's own wavevector, the next band lies 1.43 eV higher. Among the states within 0.1 eV of the edge, that vertical distance falls to about 1.17 eV.", "The remaining notes are on the crystal's structure and ground state.", "The crystal's strongest bonds, judged by their lengths, formed layers before its relaxation, and now form a three-dimensional network."], "on_the_method": {"known_error": "We have no test on bands as narrow as its holes', whose masses depend strongly on the functional, and whose real carriers often hop as small polarons, while in our tests the electrons' masses of 12 semiconductors were 8% off HSE06's."}}, "run_times": {"this_property": ["r²SCAN+rVV10 single point with band energies, 5 runs (14 atoms, 48 k-points): from 20 s (bands at 88 k-points) to 83 s (bands at 320 k-points) on 16 vCPUs (Intel Xeon), summing to 4.0 min.", "BoltzTraP2, band interpolation and Boltzmann transport (14 atoms, 8 bands, 593 irreducible k-points): 10 s on 4 vCPUs (AMD EPYC).", "Together these used 64 vCPU-minutes."]}}